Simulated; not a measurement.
{"formula": "FrH2I", "space_group": "Pmmn", "property": "effective masses", "method": {"name": "r²SCAN+rVV10 without spin–orbit coupling or phonons, as the bare bands' conductivity masses, averaged over each edge's carriers at 300 K", "program": "The DFT code and BoltzTraP2 26.3.1", "known_error": "In our tests against HSE06 with spin–orbit coupling, r²SCAN's mean masses were 8% off for the electrons of 12 semiconductors and 13% off for the holes of nine, which were mostly too light."}, "notes": ["A carrier's mass is the harmonic mean over directions.", "The distance to the next band is the least at one k-point, among the states within 0.1 eV of the edge.", "Spin–orbit coupling on its heavy atoms can change the masses markedly.", "Spin–orbit coupling splits a degenerate valence top, and can make the holes' density-of-states mass lighter.", "Coordinates of k are in the reciprocal axes of the conventional cell.", "The remaining notes are on the crystal's structure and ground state.", "Nearly all the compounds of Fr from which the hull is built are copies of like elements' compounds, so a missing competing phase is likelier than usual.", "The gap in r²SCAN+rVV10 is typically 20 to 30% too narrow, by our tests.", "With spin–orbit coupling a gap in r²SCAN+rVV10 is usually too narrow, so it needn't be nearer the real one than the gap without."], "caution": "Some of these results are doubtful; see the notes after them.", "structure": {"origin_choice": 2, "cell": {"a": 5.546, "b": 5.676, "c": 8.034}, "sites": [["Fr", "2a", 0.25, 0.25, 0.2491], ["H", "4e", 0.25, 0.6842, 0.5295], ["I", "2a", 0.25, 0.25, 0.7684]], "relaxed_in": "r²SCAN+rVV10", "starting_structure": "a guess, made by putting other elements into another crystal's structure, with its cell estimated from like compounds, by learned potentials and a fit to DFT's volumes"}, "values": {"electron_mass_mₑ": 0.83, "electron_masses_by_direction_mₑ": {"along a": 0.8, "along c": 0.84, "along b": 0.85}, "electron_density_of_states_mass_mₑ": 1.5, "effective_density_of_conduction_states_at_300_K_per_cm3": 4.8e+19, "conduction_bottom_at": "zone-boundary point k = (0, 0, 0.5)", "distance_to_the_next_conduction_band_eV": 0.09, "hole_mass_mₑ": 2.1, "hole_masses_by_direction_mₑ": {"along b": 1.6, "along a": 2.1, "along c": 3.2}, "hole_density_of_states_mass_mₑ": 5.6, "effective_density_of_valence_states_at_300_K_per_cm3": 3.3e+20, "valence_top_at": "zone-boundary point k = (0.5, 0.5, 0.5)", "distance_to_the_next_valence_band_eV": 0.0}, "ground_state": {"method": "r²SCAN+rVV10", "program": "dft", "energy_above_hull_meV_per_atom": 31, "magnetic_order": "none"}, "notes_on_the_results": {"notes": ["Two bands meet at the valence top, to within 5 meV.", "With spin–orbit coupling the valence top is at Γ, so the holes' masses may differ from these."]}, "run_times": {"this_property": ["r²SCAN+rVV10 single point with band energies, 2 runs (8 atoms, 36 k-points): 12 s (bands at 50 k-points) and 22 s (bands at 1 k-point) on 4 vCPUs.", "r²SCAN+rVV10 single point with band energies, 5 runs (8 atoms, 36 k-points): from 10 s (bands at 320 k-points) to 23 s (bands at 253 k-points) on 16 vCPUs, summing to 81 s.", "BoltzTraP2, band interpolation and Boltzmann transport (8 atoms, 9 bands, 778 irreducible k-points): 24 s on 4 vCPUs (AMD EPYC).", "Together these used 25 vCPU-minutes."]}}